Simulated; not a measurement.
{"formula": "KDySiSe4", "space_group": "P2_1", "property": "effective masses", "method": {"name": "r²SCAN+rVV10 without spin–orbit coupling or phonons, as the bare bands' conductivity masses, averaged over each edge's carriers at 300 K", "program": "Our DFT code and BoltzTraP2 26.3.1", "known_error": "We have no test with 4f electrons in the core, and in our tests against HSE06 with spin–orbit coupling, r²SCAN's mean masses were 8% off for the electrons of 12 semiconductors and 13% off for the holes of nine, which were mostly too light."}, "notes": ["A carrier's mass is the harmonic mean over directions.", "The distance to the next band is the least at one k-point, among the states within 0.1 eV of the edge.", "Real 4f levels, which are left out, can lie within the gap, and then take the place of a band edge.", "Coordinates of k are in the reciprocal axes of the conventional cell.", "The remaining notes are on the crystal's structure and ground state.", "Dy is calculated as trivalent, with its 4f electrons held in the core, so their moment and levels are left out. Its PAW file is pslibrary's, regenerated with an added f projector that was set by agreement with VASP.", "The gap in r²SCAN+rVV10 is usually too narrow, but the 4f levels that are left out, above all Pr's and Tb's, can really lie inside a wide gap, and make the real one narrower still."], "structure": {"cell": {"a": 6.618, "b": 6.898, "c": 8.794, "beta": 108.01}, "sites": [["K", "2a", 0.2457, 0, 0.4385], ["Dy", "2a", 0.2687, 0.0113, 0.9483], ["Si", "2a", 0.2818, 0.4748, 0.1776], ["Se", "2a", 0.0735, 0.4177, 0.9239], ["Se", "2a", 0.0838, 0.4741, 0.3433], ["Se", "2a", 0.468, 0.7372, 0.7739], ["Se", "2a", 0.4868, 0.7457, 0.2092]], "relaxed_in": "r²SCAN+rVV10", "starting_structure": "a guess, made by putting other elements into another crystal's structure, and relaxing or resizing it with learned potentials"}, "values": {"electron_mass_mₑ": 1.1, "electron_masses_by_direction_mₑ": {"along b": 0.61, "at 3° from a": 0.91, "at 3° from the normal to the ab plane": 17}, "electron_density_of_states_mass_mₑ": 2.1, "effective_density_of_conduction_states_at_300_K_per_cm3": 7.5e+19, "conduction_bottom_at": "near k = (0.47, 0, −0.2)", "distance_to_the_next_conduction_band_eV": 0.35, "hole_mass_mₑ": 1.1, "hole_masses_by_direction_mₑ": {"along b": 0.41, "at 14° from a": 4.9, "at 14° from the normal to the ab plane": 7.0}, "hole_density_of_states_mass_mₑ": 2.6, "effective_density_of_valence_states_at_300_K_per_cm3": 1e+20, "valence_top_at": "Γ", "distance_to_the_next_valence_band_eV": 0.01}, "ground_state": {"method": "r²SCAN+rVV10", "program": "our DFT code", "energy_above_hull_meV_per_atom": 0, "magnetic_order_without_4f_moments": "none"}, "run_times": {"this_property": ["Our DFT code, r²SCAN+rVV10 single point with band energies, 6 runs (14 atoms, 24 k-points): from 15 s (bands at 48 k-points) to 74 s (bands at 320 k-points) on 16 vCPUs (Intel Xeon), summing to 4.3 min.", "Our DFT code, r²SCAN+rVV10 single point with band energies (14 atoms, 24 k-points, bands at 1 k-point): 17 s on 4 vCPUs (Intel Xeon).", "BoltzTraP2, band interpolation and Boltzmann transport (14 atoms, 7 bands, 801 irreducible k-points): 30 s on 4 vCPUs (AMD EPYC).", "Together these used 72 vCPU-minutes."]}}